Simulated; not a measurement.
{"material": "LuPdAl", "structure_type": "space group P-62m", "space_group": "P-62m (189)", "method": "Plane-wave PAW DFT, on a perfect, fully ordered crystal. r²SCAN, PBEsol and RPBE each relaxed it at 0 K within its space group, and searched its primitive cell for a lower electronic or magnetic state. Each keeps its own lattice. The main method is r²SCAN, whose lattice and moments any further method takes, with no such search. Spin–orbit coupling is left out unless it's named. The values are thermal means at 295 K over the interpolated bands' Fermi surface, of both spins. ρλ is the resistivity times the mean free path if every state has the same path, and at equal specularity and reflection a lower one usually means that walls and grain boundaries cost less. Its mean is that of the mean conductivity. The ballistic conductance is per area of the named plane. Sheets are counted in the double-zone scheme where the space group sticks bands together. A separate HSE06 run did search for a lower state, and the doubts give its result. These values have no lab check of their own.", "conventional_cell_by_method": {"r²SCAN": {"a_A": 7.094, "c_A": 3.9037}, "PBEsol": {"a_A": 7.0509, "c_A": 3.8782}, "RPBE": {"a_A": 7.1787, "c_A": 3.9987}}, "primitive_cell_in_r²SCAN": {"vectors_A": [[7.094, 0.0, 0.0], [-3.547, 6.1436, 0.0], [0.0, 0.0, 3.9037]], "fractional_sites": [["Lu", 0.4143, 0.0, 0.0], ["Lu", 0.0, 0.4143, 0.0], ["Lu", 0.5857, 0.5857, 0.0], ["Pd", 0.0, 0.0, 0.0], ["Pd", 0.3333, 0.6667, 0.5], ["Pd", 0.6667, 0.3333, 0.5], ["Al", 0.7576, 0.0, 0.5], ["Al", 0.0, 0.7576, 0.5], ["Al", 0.2424, 0.2424, 0.5]]}, "doubts": ["Some of these results are doubtful; see the notes after them."], "by_method": {"r²SCAN": {"rho_lambda_1e-16_ohm_m2": {"along a": 17.7, "along c": 7.73, "mean": 12.4}, "ballistic_conductance_1e15_S_m2": {"(0001)": 0.741, "(10-10)": 0.436, "(11-20)": 0.443, "(10-11)": 0.737, "mean over all planes": 0.606}, "area_of_both_spins_per_A2": 24.7, "mean_speed_1e5_m_s": 5.72, "states_per_eV_and_atom": 0.562}, "PBEsol": {"rho_lambda_1e-16_ohm_m2": {"along a": 18.7, "along c": 7.78, "mean": 12.7}, "ballistic_conductance_1e15_S_m2": {"(0001)": 0.737, "(10-10)": 0.416, "(11-20)": 0.422, "(10-11)": 0.723, "mean over all planes": 0.589}, "area_of_both_spins_per_A2": 24.0, "mean_speed_1e5_m_s": 5.2, "states_per_eV_and_atom": 0.594}, "RPBE": {"rho_lambda_1e-16_ohm_m2": {"along a": 19.2, "along c": 7.92, "mean": 13.0}, "ballistic_conductance_1e15_S_m2": {"(0001)": 0.724, "(10-10)": 0.409, "(11-20)": 0.414, "(10-11)": 0.708, "mean over all planes": 0.576}, "area_of_both_spins_per_A2": 23.5, "mean_speed_1e5_m_s": 5.25, "states_per_eV_and_atom": 0.618}, "r²SCAN with spin–orbit coupling": {"rho_lambda_1e-16_ohm_m2": {"along a": 17.8, "along c": 7.8, "mean": 12.5}, "ballistic_conductance_1e15_S_m2": {"(0001)": 0.735, "(10-10)": 0.432, "(11-20)": 0.439, "(10-11)": 0.731, "mean over all planes": 0.601}, "area_of_both_spins_per_A2": 24.5, "mean_speed_1e5_m_s": 5.62, "states_per_eV_and_atom": 0.569}, "LAK": {"rho_lambda_1e-16_ohm_m2": {"along a": 17.0, "along c": 7.68, "mean": 12.1}, "ballistic_conductance_1e15_S_m2": {"(0001)": 0.748, "(10-10)": 0.453, "(11-20)": 0.46, "(10-11)": 0.749, "mean over all planes": 0.62}, "area_of_both_spins_per_A2": 25.3, "mean_speed_1e5_m_s": 5.95, "states_per_eV_and_atom": 0.548}, "TASK": {"rho_lambda_1e-16_ohm_m2": {"along a": 16.5, "along c": 7.61, "mean": 11.9}, "ballistic_conductance_1e15_S_m2": {"(0001)": 0.756, "(10-10)": 0.463, "(11-20)": 0.472, "(10-11)": 0.759, "mean over all planes": 0.631}, "area_of_both_spins_per_A2": 25.7, "mean_speed_1e5_m_s": 6.36, "states_per_eV_and_atom": 0.522}, "HSE06": {"rho_lambda_1e-16_ohm_m2": {"along a": 17.5, "along c": 7.75, "mean": 12.3}, "ballistic_conductance_1e15_S_m2": {"(0001)": 0.737, "(10-10)": 0.439, "(11-20)": 0.446, "(10-11)": 0.737, "mean over all planes": 0.608}, "area_of_both_spins_per_A2": 24.8, "mean_speed_1e5_m_s": 6.62, "states_per_eV_and_atom": 0.485}}, "mean_rho_lambda": {"range_across_methods_as_percent_of_their_mean": 9.0, "over_copper's_in_the_same_functional": {"r²SCAN": 1.88, "PBEsol": 1.95, "RPBE": 1.88, "r²SCAN with spin–orbit coupling": 1.89, "LAK": 1.84, "TASK": 1.81, "HSE06": 1.87}}, "sheets_in_r²SCAN_at_0_K_with_at_least_1_percent_of_the_area": [{"copies": 2, "form": "open", "percent_of_the_area": 27.0, "mean_speed_1e5_m_s": 6.04}, {"copies": 1, "form": "open", "percent_of_the_area": 13.0, "mean_speed_1e5_m_s": 5.83}, {"copies": 1, "form": "closed, around holes", "percent_of_the_area": 11.0, "mean_speed_1e5_m_s": 8.63}, {"copies": 2, "form": "open", "percent_of_the_area": 21.0, "mean_speed_1e5_m_s": 4.96}, {"copies": 2, "form": "open", "percent_of_the_area": 16.0, "mean_speed_1e5_m_s": 5.19}, {"copies": 1, "form": "closed, around electrons", "percent_of_the_area": 6.2, "mean_speed_1e5_m_s": 3.23}, {"copies": 2, "form": "closed, around holes", "percent_of_the_area": 5.2, "mean_speed_1e5_m_s": 5.23}], "percent_of_the_projected_states_within_0.1_eV_of_the_Fermi_level_in_r²SCAN": {"Lu s": 4, "Lu p": 2, "Lu d": 42, "Pd s": 2, "Pd p": 4, "Pd d": 12, "Al s": 2, "Al p": 32}, "notes_on_the_results": {"doubts": ["In RPBE the program warned that its phonons hadn't converged with their meshes.", "Its lattice has imaginary harmonic phonons at 295 K in r²SCAN and r²SCAN with spin–orbit coupling, of up to 1.6i meV. Whether the real crystal keeps this structure wasn't calculated.", "In HSE06 the program warned of a possible lower state, with a gap or unpaired spins, though true metals can get that warning too. A search of the primitive cell found none."]}, "run_times": ["r²SCAN relaxation of the crystal, with a search for lower electronic states, in the DFT code (9 atoms): 427 s on 32 vCPUs (Intel Xeon).", "PBEsol relaxation of the crystal, with a search for lower electronic states, in the DFT code (9 atoms): 113 s on 32 vCPUs (AMD EPYC 9755).", "RPBE relaxation of the crystal, with a search for lower electronic states, in the DFT code (9 atoms): 75 s on 32 vCPUs (AMD EPYC).", "r²SCAN Fermi surface, in the DFT code (9 atoms): 42 s on 16 vCPUs (Intel Xeon).", "PBEsol Fermi surface, in the DFT code (9 atoms): 29 s on 16 vCPUs (AMD EPYC 9755).", "RPBE Fermi surface, in the DFT code (9 atoms): 27 s on 16 vCPUs (Intel Xeon 6975P-C).", "r²SCAN with spin–orbit coupling Fermi surface, in the DFT code (9 atoms): 66 s on 16 vCPUs (AMD EPYC).", "LAK Fermi surface, in the DFT code (9 atoms): 55 s on 16 vCPUs (Intel Xeon 6975P-C).", "TASK Fermi surface, in the DFT code (9 atoms): 50 s on 16 vCPUs (AMD EPYC 9755).", "HSE06 Fermi surface, in the DFT code (9 atoms): 161 s on 16 vCPUs (Intel Xeon 6975P-C).", "HSE06 Fermi surface after a search for lower electronic states, in the DFT code (9 atoms): 1,294 s on 16 vCPUs (AMD EPYC 9755)."]}